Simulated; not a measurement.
{"formula": "Ca8P5Br", "space_group": "I-4", "property": "band gap", "method": {"name": "HSE06, without phonons or spin–orbit coupling, but for the values that name the coupling", "program": "dft", "known_error": "In our tests on 150 semiconductors to which it gave 1 to 4 eV, HSE06 missed the measured gap by 0.3 eV on average, and was up to about 1 eV too narrow in ionic ones."}, "notes": ["Coordinates of k are in the reciprocal axes of the conventional cell."], "structure": {"cell": {"a": 8.803, "c": 8.749}, "sites": [["Ca", "8g", 0.0691, 0.3081, 0.9292], ["Ca", "8g", 0.0736, 0.1671, 0.3085], ["P", "2a", 0, 0, 0], ["P", "8g", 0.1341, 0.248, 0.6194], ["Br", "2c", 0, 0.5, 0.25]], "relaxed_in": "r²SCAN", "starting_structure": "a guess, made by putting other elements into another crystal's structure, and relaxing or resizing it with learned potentials"}, "values": {"band_gap_eV": 2.45, "gap_type": "direct", "valence_top_at": "Γ", "conduction_bottom_at": "Γ", "least_direct_gap_eV": 2.45, "band_gap_with_spin_orbit_eV": 2.43}, "ground_state": {"method": "r²SCAN", "program": "dft", "energy_above_hull_meV_per_atom": 0, "band_gap_eV": 2.03, "magnetic_order": "none"}, "notes_on_the_results": {"notes": ["The conduction bands are as low at the zone-boundary point k = (0.5, 0.5, 0), to within 0.01 eV.", "The gap with spin–orbit coupling is HSE06's, less the 0.02 eV that the coupling takes from the gap in r²SCAN on this structure."]}, "run_times": {"this_property": ["HSE06 single point with band energies (14 atoms, 3×3×3 k-mesh, bands at 5 k-points): 23 s on 16 vCPUs (Intel Xeon).", "r²SCAN+SOC single point with band energies (14 atoms, 3×3×3 k-mesh, with a search for the band edges over many further k-points): 54 s on 16 vCPUs (Intel Xeon).", "Together these used 21 vCPU-minutes.", "Of these, the runs added for a study of the band edges with spin–orbit coupling (methods run: r²SCAN+SOC) used 14 vCPU-minutes.", "A calculation may also rest on runs that weren't added for it."]}}